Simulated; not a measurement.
{"material": "Fm-3m VH₂(110) on I4/mmm Sr₂ZnN₂(001)", "family": "metals on semiconductors and insulators", "design": {"substrate": "Sr2ZnN2", "film": "VH2", "fit": 1}, "method": "One abrupt interface between two stoichiometric slabs in vacuum, at 0 K, with the film strained to the substrate. Indices are on the axes of each space group's standard setting. Each crystal was relaxed beforehand in r²SCAN+rVV10 in VASP. The learned potential PET-MAD ranked its faces and endings, and with D3 chose the arrangement, and but for magnetic metals and some other magnets set the film's thinning and inner displacements and each slab's far face, which DFT holds as they are. r²SCAN+rVV10 in our DFT code (PAW, 480 eV, dipole correction) relaxed up to 6 Å on each side of the interface, and the same atoms of each slab alone, for up to three pairs of endings. The values are those of the pair with the highest work of separation less the cost of its two cuts, which is the potential's less what the bare slabs gain in DFT. Band edges are those of the unstrained bulk crystals in HSE06, plus any spin–orbit shift from r²SCAN in VASP, lined up by the atoms' potentials in each slab's middle, and followed to the interface along any field there.", "check_against_measurements": {"summary": "The barriers were compared with published measurements on 249 pairs, whatever face was measured and with a pair's two barriers related by its measured gap, and were 0.45 eV off for electrons and 0.53 for holes (root mean square), with the largest misses on wide gaps. Their differences between two substrates under one metal beat predicting none, though for electrons only narrowly without the gaps of over 5 eV, but those between two metals on one substrate didn't: they were 0.44 eV off against 0.38, though 70% of those measured at 0.2 eV or more had the right sign. The works were compared with those of 62 pairs, mostly from liquid drops on ceramics or glass and then raised by 28% (the median by which the solid metals' calculated surface energies exceed their liquids' measured surface tensions), and were 0.76 J/m² too high on average, most of all on nitrides, SiC and diamond, and their differences were worse than predicting none (1.04 against 0.54 J/m²). The dipole is unchecked. Where two metals' barriers were calculated to differ by 0.65 eV or more, the measured difference was typically a third of that, so a ranking of metals is the calculation's, and may not hold in real contacts. The 25 electron barriers that were calculated at 0.6 eV or less, with 1.5 eV or more for holes, were 0.5 eV too low on average. About a fifth of the library was added after this comparison: most of its magnets, ordered alloys and semimetals, every crystal of over 24 atoms, and those with Pr, Nd or a noble gas. Eleven electron barriers with those metals, seven of them Cr's, were then 0.77 eV off, or 0.43 without Cr on BN, which was 2.2 eV too low. Three more were stopped unfinished.", "properties": {"electron barrier": {"bar": "missed, with an error in a change of substrate of 0.63 eV, against a bar of 0.40 and 1.31 for predicting no change", "least_change_taken_as_resolved": "0.65 eV"}, "hole barrier": {"bar": "missed, with an error in a change of substrate of 0.80 eV, against a bar of 0.40 and 1.71 for predicting no change", "least_change_taken_as_resolved": "0.8 eV"}}, "failed": {"a barrier's change between two metals on one substrate": "an error of 0.44 eV, against a bar of 0.40 and 0.38 for predicting no change", "work of separation": "an error in a change of 1.04 J/m², against a bar of 0.45 and 0.54 for predicting no change"}}, "known_limit": "Against measurements of liquid metals on crystals with a gap, this method's works of separation did worse than predicting no change. They are those of ideal, clean faces, and can be many times the measured ones, above all on diamond, SiC and nitrides. Our DFT code often warns that a k-mesh, which is shifted off Γ, lacks the crystal's symmetry. For 107 bulk crystals with that warning, the HSE06 gaps were within 0.1 eV of VASP's. Its effect on the slabs is untested.", "warnings": ["VH₂ is taken to have no magnetic order, and so has no spin here, whether or not r²SCAN would give it a moment.", "Nothing tests how far the two crystals would react in time, or whether this interface could be grown. Other faces, endings or oxygen contents can give very different values."], "caution": "Some of these results are doubtful; see the notes after them.", "substrate": {"formula": "Sr2ZnN2", "space_group": "I4/mmm", "lattice_lengths_A": [3.841, 3.841, 12.784], "face": "(001)", "cells_in_the_ending": 1, "outer_planes_before_relaxing": "SrN, Zn at 2.0 Å", "on_the_relaxed_bare_face": "each element's outermost atom lies at a depth of 0.0 Å for Sr, 0.2 Å for N and 2.1 Å for Zn", "hse06_gap_eV": 1.62, "r2scan_rvv10_gap_without_spin_orbit_coupling_eV": 1.08, "spin_orbit_coupling_included": true, "bare_ionisation_energy_eV": 2.22, "bare_electron_affinity_eV": 0.6}, "film": {"formula": "VH2", "space_group": "Fm-3m", "lattice_lengths_A": [4.182, 4.182, 4.182], "face": "(110)", "cells_in_the_ending": 1, "outer_planes_before_relaxing": "VH₂, VH₂ at 1.5 Å, VH₂ at 3.0 Å", "on_the_relaxed_bare_face": "each element's outermost atom lies at a depth of 0.0 Å for H and 0.4 Å for V", "note": "The lattice lengths are the unstrained crystal's, and the bare levels the strained film's.", "bare_work_function_eV": 4.09}, "fit": "6 cells of VH₂(110) on 5 of Sr₂ZnN₂(001), with [1-10] along [2-10], in 73.8 Å² and 226 atoms; the film is strained by +2.7% and −3.2% in the plane and −0.1% along its normal", "values": {"electron_barrier_eV": 0.44, "hole_barrier_eV": 1.19, "work_of_separation_J_per_m2": 1.58, "shortest_distance_across_A": 1.86, "interface_dipole_eV": 3.05}, "standard_errors": {"electron_barrier_eV": 0.05, "hole_barrier_eV": 0.05, "interface_dipole_eV": 0.05}, "definitions": {"electron_barrier_eV": "The substrate's conduction edge less the Fermi level.", "hole_barrier_eV": "The Fermi level less the substrate's valence edge.", "work_of_separation_J_per_m2": "The energy to part the interface into two relaxed slabs, with the film still strained.", "shortest_distance_across_A": "The shortest distance between an atom of the substrate and one of the film.", "interface_dipole_eV": "How far joining raises the film's levels against the substrate's, from where a common vacuum level puts them.", "standard_errors": "Rough allowances for tied endings, a field in a slab, charge in r²SCAN's bands or a semimetal's gap on the k-mesh. They aren't statistical, and leave out the method's own error."}, "search": ["the learned potential PET-MAD, with D3's dispersion, relaxed 32 placings, and has a work of separation of 1.70 J/m² for this one", "Sr₂ZnN₂ ends, before relaxing and in one cell of its face, in SrN, Zn at 2.0 Å", "VH₂ ends, before relaxing and in one cell of its face, in VH₂, VH₂ at 1.5 Å, VH₂ at 3.0 Å"], "other_endings": [], "bonding": "shortest distance across 1.86 Å (V–N, the film's atom first); contacts within 1.17 times their covalent radii and 0.7 Å of both atoms' shortest: V–N 5.4 per nm² at 1.86–1.88 Å, H–Sr 10.8 per nm² at 2.28–2.48 Å, V–Sr 2.7 per nm² at 2.96–2.98 Å", "structure": {"cell_A": [[3.841, 7.682, 0.0], [-7.682, 3.841, 0.0], [0.0, 0.0, 48.0]], "symbols": "Sr N Zn N Sr Sr N Zn N Sr Sr N Zn N Sr Sr N Zn N Sr Sr N Zn N Sr Sr N Zn N Sr Sr N Zn N Sr Sr N Zn N Sr Sr N Zn N Sr Sr N Zn N Sr Sr N Zn N Sr Sr N Zn N Sr Sr N Zn N Sr Sr N Zn N Sr Sr N Zn N Sr Sr N Zn N Sr Sr N Zn N Sr Sr N Zn N Sr Sr N Zn N Sr Sr N Zn N Sr V H H V H H V H H V H H V H H V H H V H H V H H V H H V H H V H H V H H V H H V H H V H H V H H V H H V H H V H H V H H V H H V H H V H H V H H V H H V H H V H H V H H V H H V H H V H H V H H V H H V H H V H H V H H V H H V H H V H H V H H V H H V H H", "substrate_atoms": 100, "positions_from_the_learned_potential_A": [[0.01, 7.68, 6.91], [-1.92, 5.76, 7.2], [-1.92, 5.76, 9.02], [-1.92, 5.76, 10.84], [-0.0, 7.68, 11.02], [-1.92, 5.76, 13.37], [-0.0, 7.68, 13.56], [-0.0, 7.68, 15.39], [-0.0, 7.68, 17.22], [-1.92, 5.76, 17.41], [-0.0, 7.68, 19.76], [-1.92, 5.76, 19.96], [-1.92, 5.76, 21.78], [-1.92, 5.76, 23.61], [-0.0, 7.68, 23.8], [-1.9, 5.76, 26.12], [-0.0, 7.68, 26.12], [-3.82, 4.03, 28.26], [-3.76, 4.09, 30.16], [-1.57, 5.76, 30.01], [-3.84, 3.84, 6.91], [-1.92, 9.6, 7.2], [-1.92, 9.6, 9.02], [-1.92, 9.6, 10.84], [-3.85, 3.84, 11.02], [-1.92, 9.6, 13.37], [-3.84, 3.84, 13.56], [-3.84, 3.84, 15.39], [-3.84, 3.84, 17.22], [-1.92, 9.6, 17.41], [-3.84, 3.84, 19.76], [-1.92, 9.6, 19.96], [-1.92, 9.6, 21.78], [-1.92, 9.6, 23.61], [-3.84, 3.84, 23.8], [-1.92, 9.61, 26.13], [-3.85, 3.85, 26.46], [-3.75, 7.61, 28.31], [-3.53, 7.64, 30.22], [-1.82, 9.6, 29.95], [-3.84, 7.68, 6.91], [-5.76, 5.76, 7.2], [-5.76, 5.76, 9.02], [-5.76, 5.76, 10.84], [-3.85, 7.68, 11.02], [-5.76, 5.76, 13.37], [-3.84, 7.68, 13.56], [-3.84, 7.68, 15.39], [-3.84, 7.68, 17.22], [-5.76, 5.76, 17.41], [-3.84, 7.68, 19.76], [-5.76, 5.76, 19.96], [-5.76, 5.76, 21.78], [-5.76, 5.76, 23.61], [-3.84, 7.68, 23.8], [-5.76, 5.76, 26.17], [-3.82, 7.67, 26.51], [-0.08, 0.06, 28.3], [3.56, 7.73, 30.21], [-5.76, 5.75, 30.18], [-7.68, 3.84, 6.91], [1.92, 5.76, 7.2], [1.92, 5.76, 9.02], [1.92, 5.76, 10.84], [3.84, 7.68, 11.02], [1.92, 5.76, 13.37], [3.84, 7.68, 13.56], [3.84, 7.68, 15.39], [3.84, 7.68, 17.22], [1.92, 5.76, 17.41], [3.84, 7.68, 19.76], [1.92, 5.76, 19.96], [1.92, 5.76, 21.78], [1.92, 5.76, 23.61], [3.84, 7.68, 23.8], [1.93, 5.75, 26.13], [3.82, 7.69, 26.5], [-0.01, 3.65, 28.26], [-0.06, 3.59, 30.16], [1.84, 5.76, 29.96], [0.01, 3.84, 6.91], [-1.92, 1.92, 7.2], [-1.92, 1.92, 9.02], [-1.92, 1.92, 10.84], [-0.0, 3.84, 11.02], [-1.92, 1.92, 13.37], [-0.0, 3.84, 13.56], [-0.0, 3.84, 15.39], [-0.0, 3.84, 17.22], [-1.92, 1.92, 17.41], [-0.0, 3.84, 19.76], [-1.92, 1.92, 19.96], [-1.92, 1.92, 21.78], [-1.92, 1.92, 23.61], [-0.0, 3.84, 23.8], [-1.94, 1.92, 26.12], [0.0, 3.83, 26.47], [0.0, 7.68, 27.88], [0.01, 7.68, 29.64], [-2.25, 1.92, 30.0], [-0.1, 2.63, 40.63], [0.24, 0.93, 41.09], [-5.51, 3.8, 41.09], [-6.38, 4.48, 39.58], [-4.85, 5.3, 39.42], [1.05, 2.35, 39.42], [0.0, 2.84, 38.01], [0.37, 1.07, 38.03], [-5.47, 3.99, 38.03], [-6.39, 4.46, 36.57], [-4.77, 5.25, 36.57], [0.96, 2.38, 36.57], [0.01, 2.88, 35.08], [0.35, 1.12, 35.08], [-5.46, 4.01, 35.1], [-6.43, 4.56, 33.52], [-4.75, 5.13, 33.57], [0.92, 2.51, 33.57], [0.03, 3.4, 31.98], [0.54, 1.5, 32.08], [-5.53, 3.73, 32.06], [-3.94, 4.55, 40.63], [-3.6, 2.85, 41.09], [-1.66, 1.88, 41.09], [-2.54, 2.56, 39.58], [-1.01, 3.38, 39.42], [-2.79, 4.27, 39.42], [-3.84, 4.76, 38.01], [-3.47, 2.99, 38.03], [-1.63, 2.07, 38.03], [-2.55, 2.53, 36.57], [-0.93, 3.33, 36.57], [-2.88, 4.3, 36.57], [-3.83, 4.75, 35.08], [-3.44, 3.0, 35.09], [-1.58, 2.07, 35.08], [-2.39, 2.49, 33.52], [-0.88, 3.43, 33.6], [-2.93, 4.21, 33.6], [-3.85, 4.28, 31.98], [-3.55, 2.53, 32.07], [-1.36, 2.0, 32.11], [2.46, 7.75, 40.63], [2.8, 6.05, 41.09], [-2.95, 8.92, 41.09], [-3.82, 9.61, 39.58], [-2.29, 10.43, 39.42], [3.61, 7.48, 39.42], [2.56, 7.96, 38.01], [2.93, 6.19, 38.03], [-2.91, 9.11, 38.03], [-3.83, 9.58, 36.57], [-2.21, 10.37, 36.57], [3.52, 7.5, 36.57], [2.57, 7.98, 35.06], [2.92, 6.22, 35.13], [-2.9, 9.08, 35.13], [-3.83, 9.57, 33.62], [-2.36, 10.52, 33.89], [3.56, 7.52, 33.66], [3.14, 7.94, 31.97], [2.94, 6.08, 32.11], [-2.87, 9.27, 32.13], [-1.38, 9.67, 40.63], [-1.04, 7.97, 41.09], [0.9, 7.0, 41.09], [0.02, 7.68, 39.58], [1.55, 8.51, 39.42], [-0.23, 9.4, 39.42], [-1.28, 9.88, 38.01], [-0.91, 8.11, 38.03], [0.93, 7.19, 38.03], [0.01, 7.66, 36.57], [1.63, 8.45, 36.57], [-0.32, 9.42, 36.57], [-1.25, 9.91, 35.15], [-0.95, 8.09, 35.12], [0.96, 7.21, 35.12], [0.0, 7.66, 33.61], [1.72, 8.41, 33.53], [-0.07, 9.37, 33.88], [-1.3, 9.76, 32.79], [-1.07, 8.15, 32.12], [1.05, 7.21, 32.09], [1.18, 5.19, 40.63], [1.52, 3.49, 41.09], [-4.23, 6.36, 41.09], [-5.1, 7.04, 39.58], [-3.57, 7.87, 39.42], [2.33, 4.91, 39.42], [1.28, 5.4, 38.01], [1.65, 3.63, 38.03], [-4.19, 6.55, 38.03], [-5.11, 7.02, 36.57], [-3.49, 7.81, 36.57], [2.24, 4.94, 36.57], [1.27, 5.39, 35.16], [1.64, 3.62, 35.11], [-4.18, 6.5, 35.08], [-5.07, 6.92, 33.53], [-3.53, 7.79, 33.68], [2.38, 4.79, 33.9], [1.37, 5.65, 32.81], [1.7, 3.96, 32.08], [-4.36, 6.18, 32.07], [-2.66, 7.11, 40.63], [-2.32, 5.41, 41.09], [-0.38, 4.44, 41.09], [-1.26, 5.12, 39.58], [0.27, 5.95, 39.42], [-1.51, 6.83, 39.42], [-2.56, 7.32, 38.01], [-2.19, 5.55, 38.03], [-0.35, 4.63, 38.03], [-1.27, 5.1, 36.57], [0.35, 5.89, 36.57], [-1.6, 6.86, 36.57], [-2.56, 7.31, 35.08], [-2.24, 5.55, 35.08], [-0.38, 4.62, 35.09], [-1.42, 5.15, 33.51], [0.09, 5.94, 33.89], [-1.71, 6.91, 33.55], [-3.11, 7.43, 31.98], [-2.46, 5.65, 32.12], [-0.23, 5.14, 32.09]], "relaxed_positions_A": [[0.01, 7.68, 6.91], [-1.92, 5.76, 7.2], [-1.92, 5.76, 9.02], [-1.92, 5.76, 10.84], [-0.0, 7.68, 11.02], [-1.92, 5.76, 13.37], [0.0, 7.68, 13.56], [0.0, 7.68, 15.39], [0.0, 7.68, 17.22], [-1.92, 5.76, 17.41], [0.0, 7.68, 19.76], [-1.92, 5.76, 19.96], [-1.92, 5.76, 21.78], [-1.92, 5.76, 23.61], [0.0, 7.68, 23.8], [-1.89, 5.75, 26.13], [0.01, 7.68, 26.11], [-3.82, 4.14, 28.23], [-3.76, 4.09, 30.13], [-1.55, 5.76, 30.07], [-3.84, 3.84, 6.91], [-1.92, 9.6, 7.2], [-1.92, 9.6, 9.02], [-1.92, 9.6, 10.84], [-3.85, 3.84, 11.02], [-1.92, 9.6, 13.37], [-3.84, 3.84, 13.56], [-3.84, 3.84, 15.39], [-3.84, 3.84, 17.22], [-1.92, 9.6, 17.41], [-3.84, 3.84, 19.76], [-1.92, 9.6, 19.96], [-1.92, 9.6, 21.78], [-1.92, 9.6, 23.61], [-3.84, 3.84, 23.8], [-1.93, 9.62, 26.15], [-3.84, 3.82, 26.42], [-3.78, 7.47, 28.3], [-3.55, 7.68, 30.2], [-1.92, 9.65, 29.97], [-3.84, 7.68, 6.91], [-5.76, 5.76, 7.2], [-5.76, 5.76, 9.02], [-5.76, 5.76, 10.84], [-3.85, 7.68, 11.02], [-5.76, 5.76, 13.37], [-3.84, 7.68, 13.56], [-3.84, 7.68, 15.39], [-3.84, 7.68, 17.22], [-5.76, 5.76, 17.41], [-3.84, 7.68, 19.76], [-5.76, 5.76, 19.96], [-5.76, 5.76, 21.78], [-5.76, 5.76, 23.61], [-3.84, 7.68, 23.8], [-5.76, 5.76, 26.19], [-3.81, 7.69, 26.48], [-0.08, 0.24, 28.29], [3.5, 7.67, 30.2], [-5.78, 5.74, 30.22], [-7.68, 3.84, 6.91], [1.92, 5.76, 7.2], [1.92, 5.76, 9.02], [1.92, 5.76, 10.84], [3.84, 7.68, 11.02], [1.92, 5.76, 13.37], [3.84, 7.68, 13.56], [3.84, 7.68, 15.39], [3.84, 7.68, 17.22], [1.92, 5.76, 17.41], [3.84, 7.68, 19.76], [1.92, 5.76, 19.96], [1.92, 5.76, 21.78], [1.92, 5.76, 23.61], [3.84, 7.68, 23.8], [1.93, 5.75, 26.15], [3.81, 7.65, 26.46], [-0.03, 3.49, 28.24], [-0.07, 3.6, 30.16], [1.88, 5.7, 29.92], [0.01, 3.84, 6.91], [-1.92, 1.92, 7.2], [-1.92, 1.92, 9.02], [-1.92, 1.92, 10.84], [-0.0, 3.84, 11.02], [-1.92, 1.92, 13.37], [0.0, 3.84, 13.56], [0.0, 3.84, 15.39], [0.0, 3.84, 17.22], [-1.92, 1.92, 17.41], [0.0, 3.84, 19.76], [-1.92, 1.92, 19.96], [-1.92, 1.92, 21.78], [-1.92, 1.92, 23.61], [0.0, 3.84, 23.8], [-1.95, 1.93, 26.13], [0.0, 3.86, 26.43], [-0.01, 7.69, 27.88], [-0.04, 7.7, 29.63], [-2.31, 1.92, 30.06], [-0.09, 2.65, 40.69], [0.25, 0.95, 41.15], [-5.5, 3.82, 41.16], [-6.37, 4.5, 39.64], [-4.84, 5.32, 39.48], [1.06, 2.37, 39.48], [0.01, 2.86, 38.08], [0.38, 1.09, 38.1], [-5.46, 4.01, 38.1], [-6.38, 4.47, 36.63], [-4.77, 5.27, 36.63], [0.97, 2.4, 36.63], [0.01, 2.87, 35.13], [0.38, 1.11, 35.11], [-5.46, 4.01, 35.15], [-6.4, 4.55, 33.56], [-4.72, 5.15, 33.58], [0.89, 2.49, 33.58], [-0.01, 3.33, 32.0], [0.51, 1.49, 32.06], [-5.53, 3.82, 32.04], [-3.93, 4.57, 40.69], [-3.59, 2.87, 41.15], [-1.66, 1.9, 41.16], [-2.53, 2.58, 39.64], [-1.0, 3.4, 39.48], [-2.78, 4.29, 39.48], [-3.83, 4.78, 38.08], [-3.47, 3.01, 38.1], [-1.62, 2.09, 38.1], [-2.54, 2.55, 36.63], [-0.92, 3.35, 36.63], [-2.87, 4.32, 36.63], [-3.83, 4.77, 35.12], [-3.43, 3.01, 35.14], [-1.59, 2.07, 35.12], [-2.41, 2.51, 33.56], [-0.9, 3.44, 33.62], [-2.9, 4.24, 33.61], [-3.81, 4.34, 31.99], [-3.45, 2.58, 32.07], [-1.36, 2.03, 32.14], [2.47, 7.77, 40.69], [2.81, 6.07, 41.15], [-2.94, 8.94, 41.16], [-3.81, 9.62, 39.64], [-2.28, 10.45, 39.48], [3.62, 7.49, 39.48], [2.57, 7.98, 38.08], [2.94, 6.21, 38.1], [-2.9, 9.13, 38.1], [-3.82, 9.6, 36.63], [-2.2, 10.39, 36.63], [3.53, 7.52, 36.63], [2.59, 7.99, 35.11], [2.93, 6.23, 35.17], [-2.9, 9.09, 35.17], [-3.82, 9.58, 33.63], [-2.36, 10.51, 33.92], [3.58, 7.52, 33.67], [3.08, 7.92, 32.0], [2.94, 6.04, 32.12], [-2.78, 9.25, 32.22], [-1.37, 9.69, 40.69], [-1.03, 7.99, 41.15], [0.91, 7.02, 41.16], [0.03, 7.7, 39.64], [1.56, 8.53, 39.48], [-0.22, 9.41, 39.48], [-1.27, 9.9, 38.08], [-0.9, 8.13, 38.1], [0.94, 7.21, 38.1], [0.02, 7.68, 36.63], [1.64, 8.47, 36.63], [-0.31, 9.44, 36.63], [-1.26, 9.89, 35.22], [-0.93, 8.08, 35.14], [0.96, 7.24, 35.15], [0.05, 7.66, 33.59], [1.75, 8.41, 33.54], [-0.05, 9.35, 33.98], [-1.19, 9.89, 32.85], [-0.96, 8.27, 32.12], [1.16, 7.2, 32.02], [1.19, 5.21, 40.69], [1.53, 3.51, 41.15], [-4.22, 6.38, 41.16], [-5.09, 7.06, 39.64], [-3.56, 7.88, 39.48], [2.34, 4.93, 39.48], [1.29, 5.42, 38.08], [1.66, 3.65, 38.1], [-4.18, 6.57, 38.1], [-5.1, 7.04, 36.63], [-3.48, 7.83, 36.63], [2.25, 4.96, 36.63], [1.28, 5.43, 35.21], [1.64, 3.63, 35.15], [-4.19, 6.53, 35.11], [-5.11, 6.93, 33.56], [-3.55, 7.8, 33.71], [2.39, 4.81, 33.92], [1.33, 5.6, 32.83], [1.69, 3.89, 32.09], [-4.39, 6.14, 32.04], [-2.65, 7.13, 40.69], [-2.31, 5.43, 41.15], [-0.38, 4.46, 41.16], [-1.25, 5.14, 39.64], [0.28, 5.96, 39.48], [-1.5, 6.85, 39.48], [-2.55, 7.34, 38.08], [-2.18, 5.57, 38.1], [-0.34, 4.65, 38.1], [-1.26, 5.11, 36.63], [0.36, 5.91, 36.63], [-1.59, 6.88, 36.63], [-2.56, 7.33, 35.12], [-2.22, 5.57, 35.12], [-0.38, 4.64, 35.14], [-1.38, 5.17, 33.56], [0.1, 5.96, 33.96], [-1.7, 6.95, 33.53], [-3.17, 7.4, 32.01], [-2.45, 5.65, 32.16], [-0.28, 5.11, 32.1]], "largest_force_eV_per_A": 0.067}, "notes_on_the_results": {"warnings": ["The slab of Sr₂ZnN₂ carries a field, by which its levels are put 0.35 eV lower at the interface than in its middle. The values are less sure for that.", "Alone, the slab of Sr₂ZnN₂ has states deep in its gap, as a face that isn't fully reconstructed does. Its bare levels, the dipole and the work may therefore be far from a real surface's, and so may the line-up where the crystals hardly bond."]}, "run_times": ["structure search with the learned potential PET-MAD and D3 (226 atoms): 664 s on 16 vCPUs (AMD EPYC).", "r²SCAN+rVV10 potentials and edges of a bulk crystal in our DFT code (5 atoms): 4 s on 16 vCPUs (AMD EPYC).", "HSE06 band edges of a bulk crystal in our DFT code (5 atoms): 6 s on 16 vCPUs (AMD EPYC).", "r²SCAN+rVV10 relaxation of a slab in our DFT code, 2 runs (226 atoms): 2,718 to 4,189 s each on 16 vCPUs (Intel Xeon).", "r²SCAN+rVV10 single point of a slab in our DFT code (226 atoms): 2,683 s on 16 vCPUs (Intel Xeon).", "r²SCAN+rVV10 relaxation of a slab in our DFT code, 2 runs (100 to 126 atoms): 71 to 101 s each on 16 vCPUs (Intel Xeon).", "r²SCAN+rVV10 single point of a slab in our DFT code, 2 runs (100 to 126 atoms): 73 to 213 s each on 16 vCPUs (Intel Xeon)."]}